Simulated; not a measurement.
{"material": "Pca2₁ ZrO₂(110) on Ia-3 Y₂O₃(110)", "family": "junctions of semiconductors and insulators", "design": {"substrate": "Y2O3", "film": "ZrO2 Pca2_1", "fit": 1}, "method": "One abrupt interface between two stoichiometric slabs in vacuum, at 0 K, with the film strained to the substrate. Indices are on the axes of each space group's standard setting. Each crystal was relaxed beforehand in r²SCAN+rVV10 in VASP. The learned potential PET-MAD ranked its faces and endings, and with D3 chose the arrangement, and but for magnetic metals and some other magnets set the film's thinning and inner displacements and each slab's far face, which DFT holds as they are. r²SCAN+rVV10 in our DFT code (PAW, 480 eV, dipole correction) relaxed up to 6 Å on each side of the interface, and the same atoms of each slab alone, for up to three pairs of endings. The values are those of the pair with the highest work of separation less the cost of its two cuts, which is the potential's less what the bare slabs gain in DFT. Band edges are those of the unstrained bulk crystals in HSE06, plus any spin–orbit shift from r²SCAN in VASP, lined up by the atoms' potentials in each slab's middle, and followed to the interface along any field there.", "check_against_measurements": {"summary": "The valence offsets were compared with published measurements on 103 pairs, whatever face was measured, and the conduction offsets on 40, many of them derived from measured gaps. They were 0.91 and 0.93 eV off (root mean square). Half of the valence offsets were within 0.38 eV, but 19 missed by over 1 eV, and the worst by 3.9 eV. Sorted afterwards, those with a face that is said to be made neutral by a partly filled plane, or with a warning of a field, did no better than predicting no change, and those with a gap of over 6 eV were about 1.2 eV off. The work and the dipole are unchecked. About a fifth of the library was added after this comparison: most of its magnets, ordered alloys and semimetals, every crystal of over 24 atoms, and those with Pr, Nd or a noble gas.", "properties": {"valence offset": {"bar": "missed, with a mean error in a change of 0.92 eV, against a bar of 0.35 and 1.76 for predicting no change", "least_change_taken_as_resolved": "0.95 eV"}, "conduction offset": {"bar": "missed, with a mean error in a change of 0.70 eV, against a bar of 0.35 and 1.42 for predicting no change", "least_change_taken_as_resolved": "0.95 eV"}}}, "warnings": ["Only those faces of Y₂O₃ that have small cells were tried, so it may have one of lower energy.", "Nothing tests how far the two crystals would react in time, or whether this interface could be grown. Other faces, endings or oxygen contents can give very different values."], "substrate": {"formula": "Y2O3", "space_group": "Ia-3", "lattice_lengths_A": [10.585, 10.585, 10.585], "face": "(110)", "cells_in_the_ending": 1, "outer_planes_before_relaxing": "YO₃, Y₃O₂ at 0.4 Å, O at 0.6 Å, Y₃O₃ at 2.1 Å", "on_the_relaxed_bare_face": "each element's outermost atom lies at a depth of 0.0 Å for O and 0.2 Å for Y", "hse06_gap_eV": 5.68, "r2scan_rvv10_gap_without_spin_orbit_coupling_eV": 4.61, "spin_orbit_coupling_included": true, "bare_ionisation_energy_eV": 6.09, "bare_electron_affinity_eV": 0.42}, "film": {"formula": "ZrO2", "space_group": "Pca2_1", "lattice_lengths_A": [5.272, 5.064, 5.085], "face": "(110)", "cells_in_the_ending": 1, "outer_planes_before_relaxing": "ZrO₃, Zr at 0.4 Å, O at 0.9 Å, O at 1.3 Å", "on_the_relaxed_bare_face": "each element's outermost atom lies at a depth of 0.0 Å for O and 0.5 Å for Zr", "note": "The lattice lengths are the unstrained crystal's, and the bare levels the strained film's.", "hse06_gap_eV": 5.5, "r2scan_rvv10_gap_without_spin_orbit_coupling_eV": 4.39, "spin_orbit_coupling_included": true, "bare_ionisation_energy_eV": 7.11, "bare_electron_affinity_eV": 1.61}, "fit": "2 cells of ZrO₂(110) on 1 of Y₂O₃(110), with [1-1-1] along [1-1-1], in 79.2 Å² and 220 atoms; the film is strained by +4.1% and +2.4% in the plane and −1.8% along its normal", "values": {"valence_offset_eV": 0.37, "conduction_offset_eV": 0.19, "work_of_separation_J_per_m2": 3.02, "shortest_distance_across_A": 2.08, "interface_dipole_eV": 1.38, "alignment": "staggered (type II), with the lower conduction edge in Y₂O₃ and the higher valence edge in ZrO₂"}, "standard_errors": {"work_of_separation_J_per_m2": 0.06, "valence_offset_eV": 0.18, "conduction_offset_eV": 0.18, "interface_dipole_eV": 0.23}, "definitions": {"valence_offset_eV": "The film's valence edge less the substrate's.", "conduction_offset_eV": "The film's conduction edge less the substrate's.", "work_of_separation_J_per_m2": "The energy to part the interface into two relaxed slabs, with the film still strained.", "shortest_distance_across_A": "The shortest distance between an atom of the substrate and one of the film.", "interface_dipole_eV": "How far joining raises the film's levels against the substrate's, from where a common vacuum level puts them.", "standard_errors": "Rough allowances for tied endings, a field in a slab, charge in r²SCAN's bands or a semimetal's gap on the k-mesh. They aren't statistical, and leave out the method's own error."}, "search": ["the learned potential PET-MAD, with D3's dispersion, relaxed 128 placings of 4 pairs of endings, and has a work of separation of 3.08 J/m² for this one", "Y₂O₃ ends, before relaxing and in one cell of its face, in YO₃, Y₃O₂ at 0.4 Å, O at 0.6 Å, Y₃O₃ at 2.1 Å", "ZrO₂ ends, before relaxing and in one cell of its face, in ZrO₃, Zr at 0.4 Å, O at 0.9 Å, O at 1.3 Å"], "other_endings": ["in the same DFT with Y₂O₃ ending in Y₃O₃, YO₃ at 0.4 Å, YO₃ at 1.9 Å, Y₃O₂ at 2.2 Å and ZrO₂ ending in O, Zr₂O at 0.6 Å, O₂ at 0.9 Å, ZrO₃ at 2.4 Å, which ranks 0.02 J/m² behind: valence offset +0.01 eV, conduction offset −0.17 eV, dipole +1.75 eV and work of separation 3.13 J/m², with a bare ionisation energy of 5.92 eV for Y₂O₃, a bare ionisation energy of 7.66 eV for ZrO₂ and Zr–O nearest across (its joined cell's furthest atom, of Zr, moved 0.65 Å)", "in the same DFT with ZrO₂ ending in O, Zr₂O at 0.6 Å, O₂ at 0.9 Å, ZrO₃ at 2.4 Å, which ranks 0.04 J/m² behind: valence offset +0.27 eV, conduction offset +0.09 eV, dipole +1.84 eV and work of separation 3.11 J/m², with a bare ionisation energy of 7.66 eV for ZrO₂ and Zr–O nearest across (its joined cell's furthest atom, of O, moved 0.35 Å)", "another pair of endings ties with the first, in this ranking or in the potential's alone, so its values could have come first"], "bonding": "shortest distance across 2.08 Å (Zr–O, the film's atom first); contacts within 1.17 times their covalent radii and 0.7 Å of both atoms' shortest: Zr–O 7.6 per nm² at 2.08–2.34 Å, O–Y 10.1 per nm² at 2.17–2.46 Å", "structure": {"cell_A": [[9.167, 0.0, 0.0], [-3.056, 8.643, 0.0], [0.0, 0.0, 50.4]], "symbols": "Y O O O Y Y O O O Y O Y O O Y Y O O Y O Y O O O Y Y O O O Y O Y O O Y Y O O Y O Y O O O Y Y O O O Y O Y O O Y Y O O Y O Y O O O Y Y O O O Y O Y O O Y Y O O Y O Y O O O Y Y O O O Y O Y O O Y Y O O Y O O O O Zr Zr O O Zr Zr O O O O O O Zr Zr O O Zr Zr O O O O O O Zr Zr O O Zr Zr O O O O O O Zr Zr O O Zr Zr O O O O O O Zr Zr O O Zr Zr O O O O O O Zr Zr O O Zr Zr O O O O O O Zr Zr O O Zr Zr O O O O O O Zr Zr O O Zr Zr O O O O O O Zr Zr O O Zr Zr O O O O O O Zr Zr O O Zr Zr O O O", "substrate_atoms": 100, "positions_from_the_learned_potential_A": [[1.74, 5.12, 7.72], [5.42, 8.01, 7.69], [5.15, 0.82, 7.67], [3.93, 5.14, 7.76], [4.38, 2.93, 7.92], [-1.75, 7.26, 7.94], [6.49, 3.27, 8.07], [2.05, 3.07, 8.01], [-0.43, 5.52, 7.88], [7.31, 1.18, 8.09], [-0.76, 8.55, 9.3], [4.39, 6.61, 9.3], [2.04, 6.4, 9.43], [-0.49, 2.27, 9.58], [-1.5, 4.28, 9.55], [1.5, 8.62, 9.62], [6.6, 6.33, 9.71], [4.02, 2.17, 9.95], [1.69, 2.01, 9.9], [6.79, 0.09, 9.95], [-1.33, 7.4, 11.32], [6.59, 3.25, 11.36], [4.07, 5.61, 11.34], [-0.47, 5.26, 11.45], [1.73, 5.68, 11.55], [7.82, 1.37, 11.53], [2.05, 3.47, 11.61], [0.84, 7.84, 11.69], [0.85, 0.79, 11.7], [4.4, 3.39, 11.77], [3.92, 8.64, 13.08], [7.44, 4.46, 13.15], [-2.33, 6.71, 13.16], [3.78, 1.84, 13.31], [4.58, 6.48, 13.4], [1.53, 2.16, 13.4], [-0.73, 2.48, 13.48], [2.33, 6.25, 13.63], [1.73, 8.5, 13.64], [5.25, 4.33, 13.72], [7.84, 0.94, 15.02], [2.19, 3.52, 15.1], [-0.86, 5.12, 15.11], [0.99, 0.85, 15.18], [-1.73, 7.28, 15.27], [4.38, 2.96, 15.27], [0.47, 7.7, 15.35], [5.12, 7.38, 15.42], [5.64, 1.08, 15.43], [1.33, 5.54, 15.51], [5.38, 4.23, 16.82], [1.33, 2.3, 16.9], [8.17, 2.12, 16.9], [2.58, 6.62, 17.06], [4.58, 0.0, 17.14], [-1.53, 4.32, 17.14], [3.53, 2.02, 17.22], [-2.06, 6.52, 17.38], [4.78, 6.34, 17.38], [0.73, 4.41, 17.46], [4.78, 3.1, 18.77], [0.47, 7.56, 18.85], [0.99, 1.27, 18.85], [5.64, 0.94, 18.93], [7.84, 1.36, 19.01], [1.73, 5.68, 19.01], [5.12, 7.79, 19.09], [6.97, 3.52, 19.16], [3.92, 5.13, 19.17], [-1.73, 7.7, 19.25], [0.86, 4.34, 20.56], [4.37, 0.14, 20.65], [3.78, 2.4, 20.63], [6.85, 6.16, 20.8], [1.53, 2.18, 20.84], [4.59, 6.48, 20.91], [2.34, 6.81, 20.99], [8.44, 1.92, 21.11], [-1.32, 4.19, 21.12], [2.19, 0.02, 21.2], [1.74, 5.29, 22.55], [5.27, 7.8, 22.63], [5.14, 0.8, 22.64], [4.04, 5.2, 22.72], [4.38, 2.99, 22.73], [-1.7, 7.27, 22.76], [6.59, 3.38, 22.81], [2.02, 3.08, 22.84], [-0.45, 5.38, 22.91], [7.36, 1.18, 22.93], [-0.83, 8.54, 24.36], [4.43, 6.63, 24.52], [2.03, 6.33, 24.61], [-0.68, 2.13, 24.64], [-1.48, 4.28, 24.64], [4.55, 0.05, 24.8], [6.74, 6.33, 24.72], [3.97, 2.28, 24.82], [1.58, 1.98, 24.69], [6.74, 0.09, 24.77], [-0.25, 8.34, 42.73], [5.08, 8.11, 42.72], [-1.99, 6.13, 42.47], [1.73, 8.4, 42.25], [2.06, 1.86, 42.23], [2.82, 6.57, 42.21], [0.12, 5.34, 41.4], [-1.09, 7.21, 40.99], [2.09, 4.93, 41.03], [1.3, 0.61, 40.7], [0.96, 7.94, 40.51], [5.78, 7.15, 40.52], [2.61, 6.19, 39.2], [-1.09, 6.23, 39.17], [0.92, 4.11, 38.98], [1.69, 1.93, 38.86], [1.88, 8.38, 38.72], [2.78, 0.27, 38.33], [6.11, 7.63, 37.82], [1.85, 5.12, 37.36], [-1.13, 7.2, 37.24], [1.21, 7.18, 37.14], [0.8, 1.64, 36.99], [-0.47, 5.13, 36.97], [-0.58, 8.43, 35.59], [4.88, 8.48, 35.57], [6.91, 6.38, 35.42], [1.59, 8.51, 35.32], [1.69, 1.99, 35.2], [2.65, 6.84, 34.75], [-0.12, 5.56, 34.23], [-1.33, 7.37, 33.78], [1.8, 5.12, 33.66], [1.08, 0.78, 33.56], [0.67, 8.21, 33.41], [5.52, 7.38, 33.38], [2.36, 6.36, 32.01], [-1.35, 6.4, 31.98], [0.67, 4.3, 31.84], [1.47, 2.12, 31.74], [1.57, 8.56, 31.62], [2.52, 0.45, 31.16], [5.83, 7.74, 30.54], [1.6, 5.3, 30.21], [-1.38, 7.37, 30.02], [0.95, 7.33, 29.98], [0.51, 1.84, 29.84], [-0.77, 5.3, 29.74], [2.23, 0.03, 28.5], [1.46, 4.43, 28.42], [6.77, 6.48, 28.09], [4.31, 0.04, 28.22], [1.37, 2.22, 28.06], [2.51, 7.01, 27.68], [-0.53, 5.26, 26.5], [-1.65, 7.45, 26.32], [1.59, 5.57, 26.55], [0.86, 0.88, 26.55], [0.44, 7.66, 26.51], [5.28, 7.63, 26.35], [5.87, 4.02, 42.73], [2.02, 3.79, 42.72], [4.12, 1.81, 42.47], [-1.32, 4.08, 42.25], [5.12, 6.19, 42.23], [-0.23, 2.25, 42.21], [6.23, 1.02, 41.4], [5.03, 2.89, 40.99], [8.2, 0.61, 41.03], [4.36, 4.93, 40.7], [7.07, 3.62, 40.51], [2.72, 2.83, 40.52], [-0.45, 1.87, 39.2], [5.02, 1.91, 39.17], [3.98, 8.43, 38.98], [4.75, 6.25, 38.86], [-1.18, 4.06, 38.72], [5.83, 4.59, 38.33], [3.06, 3.31, 37.82], [7.96, 0.8, 37.36], [4.98, 2.87, 37.24], [7.32, 2.86, 37.14], [3.85, 5.96, 36.99], [5.64, 0.81, 36.97], [5.53, 4.11, 35.59], [1.83, 4.16, 35.57], [3.85, 2.06, 35.42], [-1.47, 4.19, 35.32], [4.75, 6.31, 35.2], [-0.41, 2.52, 34.75], [5.99, 1.24, 34.23], [4.78, 3.04, 33.78], [7.91, 0.8, 33.66], [4.14, 5.1, 33.56], [6.79, 3.89, 33.41], [2.46, 3.06, 33.38], [-0.7, 2.04, 32.01], [4.76, 2.08, 31.98], [3.73, 8.63, 31.84], [4.52, 6.44, 31.74], [-1.48, 4.24, 31.62], [5.58, 4.77, 31.16], [2.78, 3.46, 30.62], [7.68, 0.99, 30.19], [4.72, 3.08, 30.09], [7.05, 3.02, 29.98], [3.61, 6.09, 29.85], [5.35, 1.01, 29.79], [5.28, 4.3, 28.45], [7.58, 0.07, 28.42], [3.54, 2.25, 28.23], [7.39, 4.32, 28.1], [4.57, 6.5, 28.07], [-0.74, 2.63, 27.59], [5.45, 1.12, 26.81], [4.39, 3.24, 26.6], [7.66, 0.95, 26.47], [3.91, 5.28, 26.42], [6.33, 3.68, 26.22], [2.0, 3.45, 26.22]], "relaxed_positions_A": [[1.74, 5.12, 7.72], [5.42, 8.01, 7.69], [5.15, 0.82, 7.67], [3.93, 5.14, 7.76], [4.38, 2.93, 7.92], [-1.75, 7.26, 7.94], [6.49, 3.27, 8.07], [2.05, 3.07, 8.01], [-0.43, 5.52, 7.88], [7.31, 1.18, 8.09], [-0.76, 8.55, 9.3], [4.39, 6.61, 9.3], [2.04, 6.4, 9.43], [-0.49, 2.27, 9.58], [-1.5, 4.28, 9.55], [1.5, 8.62, 9.62], [6.6, 6.33, 9.71], [4.02, 2.17, 9.95], [1.69, 2.01, 9.9], [6.79, 0.09, 9.95], [-1.33, 7.4, 11.32], [6.59, 3.25, 11.36], [4.07, 5.61, 11.34], [-0.47, 5.26, 11.45], [1.73, 5.68, 11.55], [7.82, 1.37, 11.53], [2.05, 3.47, 11.61], [0.84, 7.84, 11.69], [0.85, 0.79, 11.7], [4.4, 3.39, 11.77], [3.92, 8.64, 13.08], [7.44, 4.46, 13.15], [-2.33, 6.71, 13.16], [3.78, 1.84, 13.31], [4.58, 6.48, 13.4], [1.53, 2.16, 13.4], [-0.73, 2.48, 13.48], [2.33, 6.25, 13.63], [1.73, 8.5, 13.64], [5.25, 4.33, 13.72], [7.84, 0.94, 15.02], [2.19, 3.52, 15.1], [-0.86, 5.12, 15.11], [0.99, 0.85, 15.18], [-1.73, 7.28, 15.27], [4.38, 2.96, 15.27], [0.47, 7.7, 15.35], [5.12, 7.38, 15.42], [5.64, 1.08, 15.43], [1.33, 5.54, 15.51], [5.38, 4.23, 16.82], [1.33, 2.3, 16.9], [8.17, 2.12, 16.9], [2.58, 6.62, 17.06], [4.58, 0.0, 17.14], [-1.53, 4.32, 17.14], [3.53, 2.02, 17.22], [-2.06, 6.52, 17.38], [4.78, 6.34, 17.38], [0.73, 4.41, 17.46], [4.78, 3.1, 18.77], [0.47, 7.56, 18.85], [0.99, 1.27, 18.85], [5.64, 0.94, 18.93], [7.84, 1.36, 19.01], [1.73, 5.68, 19.01], [5.12, 7.79, 19.09], [6.97, 3.52, 19.16], [3.92, 5.13, 19.17], [-1.73, 7.7, 19.25], [0.87, 4.34, 20.56], [4.37, 0.14, 20.65], [3.78, 2.4, 20.63], [6.84, 6.16, 20.8], [1.53, 2.18, 20.84], [4.59, 6.47, 20.91], [2.34, 6.82, 20.99], [8.44, 1.92, 21.11], [-1.32, 4.18, 21.12], [2.19, 0.02, 21.21], [1.74, 5.29, 22.54], [5.27, 7.8, 22.64], [5.14, 0.8, 22.63], [4.04, 5.19, 22.72], [4.37, 2.98, 22.73], [-1.71, 7.26, 22.76], [6.59, 3.38, 22.82], [2.02, 3.08, 22.84], [-0.45, 5.38, 22.91], [7.36, 1.18, 22.94], [-0.84, 8.52, 24.38], [4.43, 6.63, 24.52], [2.03, 6.32, 24.6], [-0.67, 2.13, 24.63], [-1.47, 4.28, 24.63], [4.55, 0.05, 24.8], [6.72, 6.31, 24.71], [3.96, 2.27, 24.82], [1.58, 1.98, 24.68], [6.74, 0.09, 24.77], [-0.25, 8.35, 42.72], [5.07, 8.12, 42.72], [-1.99, 6.13, 42.46], [1.73, 8.4, 42.24], [2.06, 1.87, 42.23], [2.82, 6.57, 42.21], [0.12, 5.35, 41.4], [-1.09, 7.22, 40.99], [2.09, 4.94, 41.02], [1.3, 0.61, 40.7], [0.96, 7.94, 40.51], [5.78, 7.16, 40.52], [2.61, 6.19, 39.2], [-1.09, 6.23, 39.17], [0.92, 4.11, 38.98], [1.69, 1.93, 38.86], [1.88, 8.38, 38.72], [2.77, 0.27, 38.32], [6.11, 7.63, 37.81], [1.84, 5.12, 37.36], [-1.13, 7.2, 37.24], [1.21, 7.18, 37.14], [0.8, 1.64, 36.99], [-0.47, 5.13, 36.96], [-0.58, 8.44, 35.59], [4.88, 8.48, 35.57], [6.9, 6.38, 35.42], [1.59, 8.52, 35.32], [1.69, 1.99, 35.2], [2.64, 6.85, 34.74], [-0.12, 5.56, 34.23], [-1.33, 7.37, 33.78], [1.8, 5.12, 33.66], [1.08, 0.78, 33.55], [0.67, 8.21, 33.41], [5.52, 7.38, 33.38], [2.35, 6.36, 32.01], [-1.35, 6.41, 31.98], [0.67, 4.31, 31.83], [1.47, 2.12, 31.73], [1.57, 8.56, 31.61], [2.52, 0.45, 31.16], [5.83, 7.74, 30.54], [1.61, 5.3, 30.21], [-1.38, 7.37, 30.01], [0.95, 7.33, 29.98], [0.51, 1.84, 29.84], [-0.78, 5.3, 29.74], [2.23, 0.03, 28.5], [1.45, 4.44, 28.41], [6.77, 6.48, 28.09], [4.31, 0.04, 28.21], [1.37, 2.23, 28.06], [2.53, 7.02, 27.67], [-0.54, 5.28, 26.49], [-1.64, 7.45, 26.3], [1.59, 5.58, 26.55], [0.86, 0.88, 26.54], [0.45, 7.66, 26.51], [5.29, 7.63, 26.34], [5.86, 4.03, 42.72], [2.02, 3.8, 42.72], [4.12, 1.81, 42.46], [-1.32, 4.08, 42.24], [5.12, 6.19, 42.23], [-0.23, 2.25, 42.21], [6.23, 1.02, 41.4], [5.02, 2.89, 40.99], [8.2, 0.61, 41.02], [4.36, 4.93, 40.7], [7.07, 3.62, 40.51], [2.72, 2.83, 40.52], [-0.45, 1.87, 39.2], [5.02, 1.91, 39.17], [3.98, 8.44, 38.98], [4.74, 6.25, 38.86], [-1.18, 4.06, 38.72], [5.83, 4.59, 38.32], [3.05, 3.31, 37.81], [7.96, 0.8, 37.36], [4.98, 2.88, 37.24], [7.32, 2.86, 37.14], [3.85, 5.97, 36.99], [5.64, 0.81, 36.96], [5.53, 4.11, 35.59], [1.83, 4.16, 35.57], [3.85, 2.06, 35.42], [-1.47, 4.19, 35.32], [4.75, 6.31, 35.2], [-0.41, 2.52, 34.74], [5.99, 1.24, 34.23], [4.78, 3.05, 33.78], [7.91, 0.8, 33.66], [4.14, 5.11, 33.55], [6.78, 3.89, 33.41], [2.46, 3.06, 33.38], [-0.7, 2.04, 32.01], [4.76, 2.08, 31.98], [3.73, 8.63, 31.83], [4.52, 6.44, 31.73], [-1.48, 4.24, 31.61], [5.58, 4.77, 31.16], [2.78, 3.47, 30.62], [7.68, 1.0, 30.18], [4.72, 3.08, 30.09], [7.05, 3.02, 29.97], [3.61, 6.09, 29.84], [5.35, 1.01, 29.79], [5.28, 4.3, 28.44], [7.59, 0.07, 28.41], [3.54, 2.26, 28.23], [7.39, 4.33, 28.09], [4.58, 6.51, 28.07], [-0.73, 2.64, 27.58], [5.45, 1.13, 26.81], [4.4, 3.23, 26.61], [7.67, 0.95, 26.46], [3.92, 5.28, 26.41], [6.34, 3.67, 26.22], [2.0, 3.45, 26.22]], "largest_force_eV_per_A": 0.03}, "run_times": ["structure search with the learned potential PET-MAD and D3 (220 atoms): 1,160 s on 16 vCPUs (AMD EPYC).", "r²SCAN+rVV10 potentials and edges of a bulk crystal in our DFT code, 2 runs (12 to 40 atoms): 8 to 9 s each on 16 vCPUs (AMD EPYC, Intel Xeon).", "HSE06 band edges of a bulk crystal in our DFT code (40 atoms): 12 s on 60 vCPUs (AMD EPYC).", "HSE06 band edges of a bulk crystal in our DFT code (12 atoms): 8 s on 16 vCPUs (AMD EPYC).", "r²SCAN+rVV10 relaxation of a slab in our DFT code, 7 runs (100 to 220 atoms): 48 to 595 s each on 16 vCPUs (AMD EPYC, Intel Xeon).", "r²SCAN+rVV10 single point of a slab in our DFT code, 3 runs (220 atoms): 197 to 281 s each on 60 vCPUs (AMD EPYC, Intel Xeon).", "r²SCAN+rVV10 single point of a slab in our DFT code, 4 runs (100 to 120 atoms): 84 to 137 s each on 16 vCPUs (AMD EPYC)."]}